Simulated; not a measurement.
{"film": "amorphous In–Ga–Zn oxide (In:Ga:Zn = 4:1:1)", "defect": "one H in an oxygen vacancy", "series": "Single H atoms in oxygen vacancies in amorphous In–Ga–Zn oxide (In:Ga:Zn = 4:1:1), from site to site", "method": "Plane-wave PAW DFT in our DFT code, at the one k-point (¼, ¼, ¼) and at the film's own fixed lattice. r²SCAN found the structures, with the middle of a smooth cutoff at 330 eV in the searches and then at 540 eV. HSE06, DD-PBE0 and HISS are single points at those structures, at 510 eV. DD-PBE0 has 1/ε∞ = 0.257 of exact exchange, by the film's calculated ε∞, and HISS is a double range-separated hybrid. An even number of electrons was relaxed without spin, and then tested for a lower magnetic state in r²SCAN, but in the hybrids only at saddles with a narrow gap. \"HSE06, relaxed\" is no single point, but has each structure converged again in HSE06. At each charge DFT relaxed starting structures about the site, and for a full shell that stayed there a learned potential proposed more. The lowest form at the site was taken, which needn't be the lowest in the cell. Where hops were searched, it then settled, step by step, into any lower minimum that it reaches with its electrons kept, either over less than 0.2 eV or, if that minimum is no hop away, by a way no higher than its lowest hop. Values are for the settled form unless they say otherwise. Only forms with the H on metal were searched, and a hydroxyl beside trapped electrons may lie lower. Further electrons count as the defect's if a metal within 4.2 Å of the H has a good share of them, so their trap may be a new bond beside it. Some starts at −1 moved metals or an O by 1 to 3 Å to make room for one, and how fast such a form arises is unknown. The learned potential followed up only the first round of those starts, and only where that gave a new or lower form. A hop moves an O or H by over 1.5 Å to another site, or changes what an H is bonded to. It keeps any trapped electrons at every minimum and saddle on its way, and in r²SCAN has a barrier back of at least 0.15 eV. Its barrier is r²SCAN's highest saddle over the start, with no zero-point energy or correction for images. Where it has several, those within 0.1 eV of that one were tested too, and some lower ones, as where its prefactor is large. Its rate adds the waiting time over any of them that lengthens the wait by a quarter or more in some method. An untested one may still be the slowest. A rate is along that one way, and counts no time in any minimum but the start. A hop's end may fall further. A single hop may be undone, so these aren't the activation energies of diffusion. Climbing-image nudged elastic bands (NEBs) ran towards the likeliest neighbouring minima. A saddle was sought at each hump, and any that converged was relaxed down both sides, until saddles, or NEBs with no hump, joined the two ends, or a few rounds had run. The lowest hops found are given, with each sort of end in turn. Rates are from harmonic transition-state theory with quantum modes and no thermal expansion, times Skodje and Truhlar's tunnelling factor for a parabolic barrier. A prefactor is one saddle's rate divided by exp(−barrier/kT), so it includes the zero-point energy, which the barrier leaves out. Every method's rate has r²SCAN's prefactor, in which any other mode within 15 cm⁻¹ of zero counts as 15. The modes are the whole cell's, at the lower cutoff. Structures and charges are r²SCAN's. In, Ga and Zn count as bonded to O within 2.65, 2.35 and 2.5 Å, and to H within 2.45, 2.2 and 2.25. A bond to O is broken or made if it passes that by 0.15 Å on both sides. Coordinates are in Å from the O, the vacant site, the H or the middle of two H.", "film's_making": "The film is modelled by 7 cubic, periodic and stoichiometric cells of 174 atoms, with no surface and no hydrogen of their own. A learned potential cooled each from a melt, at 10 K/ps from 1,900 to 700 K, at no pressure. 1 more of this film's cells was dropped for beginning to crystallise. r²SCAN relaxed the cells to zero pressure, though a cube keeps a shear stress of about 1 GPa, and aged them: it put a vacancy (neutral, and +2) or a proton at each O, or a hydride beside each metal atom, relaxed, undid that and relaxed again, and kept any form that was over 0.04 eV lower with no O–O or metal–metal bond. A wider search can still find lower ones. A sputtered or ALD film isn't made so, and its structure may differ.", "known_errors": "At 34 sites r²SCAN's search was repeated with twice the effort and another seed. Of their 50 lowest barriers, 37 stayed within 0.05 eV. The rest moved by a median of 24%, and three several-fold, mostly as the defect began in another form. At the full cutoff and with opposite finite differences, 12 hops' r²SCAN prefactors moved by 0.08 of a decade (root mean square; 20%), but the harmonic approximation itself wasn't tested. Converged again in cells eight times as large, in r²SCAN at the lower cutoff, 61 barriers moved by 0.10 eV (root mean square; 12% of their mean), and most where the defect rearranges the film widely. Nine more had saddles whose filled level lay over r²SCAN's conduction edge or within 0.3 eV of it, and at least four of those ionised. Even with their electrons kept at the defect, the nine fell by 25% on average (17% in HSE06 at those structures), and two by over 75%. At the same structures, 31 r²SCAN barriers differed in VASP by 0.05 eV (root mean square; 6%). Against the RPA at the same structures, 36 barriers of defects with H were on average 12% lower in r²SCAN, and 7 to 8% in HSE06 and DD-PBE0, while HISS's scattered by 12%. For 24 of bare vacancies, the root mean square difference was 5% in HSE06 and DD-PBE0, 10% in r²SCAN and 14% in HISS.", "lab_check": "We found no measured barrier or rate that is known to be this defect's, so these values are unchecked. Models of films' anneals and transistors' drift that were built on like calculations have missed their tests against measurements.", "cell": {"atoms": "In48 Ga12 Zn12 O102", "side_Å": 13.24, "film's_density_g/cm³": 6.37}, "site": "cell 7, site 106 (In3), an O that was chosen at random, apart from its cell's others", "charges": [{"charge": "+1", "start": {"vacant_O_site_in_the_perfect_film": {"its_metals_(and_how_many_O_each_has)": "In at 2.08 Å (5 O), In at 2.12 Å (6 O), In at 2.13 Å (6 O)", "Bader_charge_e": -1.28, "electron's_potential_energy_over_the_mean_at_O_eV": 0.57}, "hydrogen_is": "H on metal", "hydrogen": [{"nearest_O_Å": 2.661, "its_metals": "In at 1.84 Å (5 O), In at 2.00 Å (5 O)", "Bader_charge_e": -0.42}]}, "search": "66 relaxations at neighbouring places, 49 NEBs and 57 saddles", "ionising": "It can give electrons to the conduction band, as it becomes a hydroxyl. In r²SCAN the lowest such way found has its top 1.85 eV over the start. That is only an upper bound, and has no rate, since the band lies well over its true edge at this k-point.", "hops": [{"hop": "from H on metal to a hydroxyl", "saddles_on_the_way": 1, "H_moves_Å": [2.04], "film's_change": {"furthest_move": "O by 0.38 Å"}, "saddle": {"its_unstable_mode_moves_most": "H", "hydrogen": [{"nearest_O_Å": 1.428, "next_O_Å": 2.59, "between_those_O_Å": 2.85, "nearest_O's_metals": "In at 2.11 Å (6 O), In at 2.15 Å (6 O), In at 2.29 Å (5 O)", "its_metals": "In at 2.07 Å (5 O), In at 2.08 Å (5 O)", "Bader_charge_e": -0.02}], "atoms_within_3.5_Å_of_the_moving_H_xyz": "H 0.00 0.00 0.00; O -1.02 -0.88 0.48; In 1.25 1.61 0.39; In -1.62 1.31 0.12; O 0.82 0.05 2.46; In -0.04 -1.84 2.14; O -2.89 0.27 -1.18; O -0.57 2.87 1.16; O 1.22 -2.89 0.78; In -2.63 -1.81 -0.52; In -0.01 -1.50 -3.02; O 3.27 0.75 0.53", "imaginary_wavenumber_cm⁻¹": 1373}, "end": {"hydrogen_is": "a hydroxyl", "hydrogen": [{"nearest_O_Å": 0.97, "next_O_Å": 2.46, "between_those_O_Å": 2.89, "nearest_O's_metals": "In at 2.14 Å (6 O), In at 2.19 Å (6 O), In at 2.51 Å (5 O)", "Bader_charge_e": 0.54}], "trapped_electrons": {"of_the_highest_filled_level": "In with 5 O has 16% (and gains 0.51 e), In with 5 O has 13% (and gains 0.45 e)", "closest_of_those_metals": "In–In at 2.76 Å, against 3.01 in the perfect film"}}, "end_over_the_start_eV": {"r²SCAN": -0.14, "HSE06": -0.12, "DD-PBE0": -0.08, "HISS": 0.11, "HSE06, relaxed": -0.16}, "barrier_eV": {"r²SCAN": 0.96, "HSE06": 1.02, "DD-PBE0": 1.04, "HISS": 1.27, "HSE06, relaxed": 1.01}, "barrier's_range_across_methods": {"eV": 0.31, "percent_of_their_mean": 29}, "zero-point_change_eV": -0.08, "rates": {"100 °C": {"prefactor_THz": 820.0, "log10_of_the_rate_per_second": {"r²SCAN": 2.0, "HSE06": 1.2, "DD-PBE0": 0.8, "HISS": -2.2, "HSE06, relaxed": 1.3}, "range_in_decades": 4.2, "H's_rate_over_D's": 5.2}, "250 °C": {"prefactor_THz": 190.0, "log10_of_the_rate_per_second": {"r²SCAN": 5.1, "HSE06": 4.5, "DD-PBE0": 4.3, "HISS": 2.1, "HSE06, relaxed": 4.6}, "range_in_decades": 3.0, "H's_rate_over_D's": 2.4}, "400 °C": {"prefactor_THz": 120.0, "log10_of_the_rate_per_second": {"r²SCAN": 6.9, "HSE06": 6.5, "DD-PBE0": 6.3, "HISS": 4.6, "HSE06, relaxed": 6.5}, "range_in_decades": 2.3, "H's_rate_over_D's": 1.9}}, "notes": ["At the end, in r²SCAN, the highest filled level lies over the conduction edge or within 0.3 eV of it, so in a larger cell the band may take its electrons."]}, {"hop": "from H on metal to a hydroxyl", "saddles_on_the_way": 2, "H_moves_Å": [2.09], "film's_change": {"furthest_move": "Zn by 1.43 Å", "move_over_0.5_Å": "1 Zn, 8 O and 2 In", "bonds_broken": "5 In–O and 2 Zn–O", "bonds_made": "3 In–O and 1 Zn–O"}, "saddle": {"its_unstable_mode_moves_most": "H", "hydrogen": [{"nearest_O_Å": 1.601, "its_metals": "In at 1.97 Å (4 O)", "Bader_charge_e": -0.03}], "atoms_within_3.5_Å_of_the_moving_H_xyz": "H 0.00 0.00 0.00; O 0.22 -0.36 -1.55; In 0.53 0.87 1.69; In -0.75 -2.17 -1.37; O 0.99 2.52 0.50; In -2.36 0.32 1.87; O -1.36 2.30 -1.62; O 2.49 0.00 2.03; Ga -0.33 3.32 -0.49", "imaginary_wavenumber_cm⁻¹": 1120}, "end": {"hydrogen_is": "a hydroxyl", "hydrogen": [{"nearest_O_Å": 0.971, "next_O_Å": 2.37, "between_those_O_Å": 3.29, "nearest_O's_metals": "In at 2.12 Å (5 O), In at 2.21 Å (6 O)", "Bader_charge_e": 0.58}], "trapped_electrons": {"of_the_highest_filled_level": "In with 4 O has 18% (and gains 0.59 e), In with 5 O has 11% (and gains 0.39 e)", "closest_of_those_metals": "In–In at 2.76 Å, against 3.01 in the perfect film"}}, "end_over_the_start_eV": {"r²SCAN": -0.33, "HSE06": -0.4, "DD-PBE0": -0.36, "HISS": -0.31, "HSE06, relaxed": -0.47}, "barrier_eV": {"r²SCAN": 1.26, "HSE06": 1.26, "DD-PBE0": 1.28, "HISS": 1.37, "HSE06, relaxed": 1.24}, "barrier's_range_across_methods": {"eV": 0.13, "percent_of_their_mean": 10}, "zero-point_change_eV": -0.07, "rates": {"100 °C": {"prefactor_THz": 7500.0, "log10_of_the_rate_per_second": {"r²SCAN": -1.2, "HSE06": -1.2, "DD-PBE0": -1.4, "HISS": -2.6, "HSE06, relaxed": -0.9}, "range_in_decades": 1.7, "H's_rate_over_D's": 3.4}, "250 °C": {"prefactor_THz": 3400.0, "log10_of_the_rate_per_second": {"r²SCAN": 3.3, "HSE06": 3.4, "DD-PBE0": 3.2, "HISS": 2.3, "HSE06, relaxed": 3.6}, "range_in_decades": 1.2, "H's_rate_over_D's": 2.1}, "400 °C": {"prefactor_THz": 2500.0, "log10_of_the_rate_per_second": {"r²SCAN": 5.9, "HSE06": 5.9, "DD-PBE0": 5.8, "HISS": 5.1, "HSE06, relaxed": 6.1}, "range_in_decades": 1.0, "H's_rate_over_D's": 1.8}}, "notes": ["At the end, in r²SCAN, the highest filled level lies over the conduction edge or within 0.3 eV of it, so in a larger cell the band may take its electrons.", "Its prefactor is unusually large, as the modes are much softer at the saddle. The harmonic rate may be too high, or another of its saddles may limit it."]}, {"hop": "H moves among the metals", "saddles_on_the_way": 1, "H_moves_Å": [2.67], "film's_change": {"furthest_move": "O by 0.63 Å", "move_over_0.5_Å": "1 O", "bonds_made": "1 In–O"}, "saddle": {"its_unstable_mode_moves_most": "H", "hydrogen": [{"nearest_O_Å": 2.343, "its_metals": "Ga at 1.88 Å (4 O), In at 2.21 Å (5 O)", "Bader_charge_e": -0.45}], "atoms_within_3.5_Å_of_the_moving_H_xyz": "H 0.00 0.00 0.00; Ga 1.73 -0.50 0.55; In -0.60 1.83 1.07; O 1.41 1.28 1.37; O 2.13 -1.76 -0.79; O -1.05 0.42 2.82; O 1.61 -1.33 2.24; O -0.82 -2.71 1.24; O -0.35 3.13 -0.60; O -3.10 -0.58 0.96; O -1.14 0.50 -3.06; O -0.39 -2.65 -2.00; In -2.03 -1.29 -2.54", "imaginary_wavenumber_cm⁻¹": 303}, "end": {"hydrogen_is": "H on metal", "hydrogen": [{"nearest_O_Å": 2.577, "its_metals": "Ga at 1.56 Å (4 O)", "Bader_charge_e": -0.38}]}, "end_over_the_start_eV": {"r²SCAN": 1.24, "HSE06": 1.38, "DD-PBE0": 1.39, "HISS": 1.56, "HSE06, relaxed": 1.37}, "barrier_eV": {"r²SCAN": 1.53, "HSE06": 1.65, "DD-PBE0": 1.67, "HISS": 1.87, "HSE06, relaxed": 1.65}, "barrier's_range_across_methods": {"eV": 0.34, "percent_of_their_mean": 20}, "zero-point_change_eV": -0.1, "rates": {"100 °C": {"prefactor_THz": 290.0, "log10_of_the_rate_per_second": {"r²SCAN": -6.2, "HSE06": -7.8, "DD-PBE0": -8.0, "HISS": -10.8, "HSE06, relaxed": -7.8}, "range_in_decades": 4.6, "H's_rate_over_D's": 1.7}, "250 °C": {"prefactor_THz": 170.0, "log10_of_the_rate_per_second": {"r²SCAN": -0.5, "HSE06": -1.7, "DD-PBE0": -1.8, "HISS": -3.8, "HSE06, relaxed": -1.6}, "range_in_decades": 3.3, "H's_rate_over_D's": 1.4}, "400 °C": {"prefactor_THz": 130.0, "log10_of_the_rate_per_second": {"r²SCAN": 2.7, "HSE06": 1.8, "DD-PBE0": 1.6, "HISS": 0.1, "HSE06, relaxed": 1.8}, "range_in_decades": 2.6, "H's_rate_over_D's": 1.3}}}]}], "note_on_the_runs": "A run of rough relaxations has up to four, with the time of all and the steps of the longest.", "run_times": ["rough r²SCAN relaxations of a search, in our DFT code, 24 runs (174 atoms): 335 to 711 s each on 8 vCPUs (AMD EPYC, Intel Xeon).", "rough r²SCAN bands, with their saddles and descents, in our DFT code, 49 runs (174 atoms): 124 to 2,227 s each on 8 vCPUs (AMD EPYC, Intel Xeon).", "r²SCAN saddle search and single point, in our DFT code, 4 runs (174 atoms): 338 to 374 s each on 8 vCPUs (AMD EPYC).", "single points in HSE06, DD-PBE0, HISS, with the search for lower states, in our DFT code, 6 runs (174 atoms): 42 to 137 s each on one H200.", "HSE06 saddle search and single point, in our DFT code, 3 runs (174 atoms): 37 to 44 s each on one H200.", "r²SCAN relaxation and single point, in our DFT code, 3 runs (174 atoms): 249 to 308 s each on 8 vCPUs (AMD EPYC).", "HSE06 relaxation and single point, in our DFT code, 3 runs (174 atoms): 30 to 32 s each on one H200.", "the whole cell's rough r²SCAN force constants, by finite differences, in our DFT code, 4 runs (174 atoms): 218 to 231 s each on one H200."]}